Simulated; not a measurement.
{"formula": "BaAl2Br8", "space_group": "P2/c", "property": "orbital make-up of the electronic states", "method": {"name": "r²SCAN+rVV10, with Löwdin's projections of the states", "program": "our DFT code", "known_error": "In our tests on 61 crystals, our DFT code and VASP agreed within 0.05 eV on a centre and 1 point on a share nine times in ten, but another choice of orbitals often changes a share by 10 to 60% of itself, and typically moves a centre by 0.1 eV, or by 0.3 for an early metal's d and 0.7 for a metal's p."}, "notes": ["Our DFT code projects the states on free atoms' orbitals, made orthogonal by Löwdin's method, and our own script averages over energy, so counts and shares are approximate.", "A shell's centre is the mean energy of the middle 80% of its filled states, over all its element's atoms, and its marks are the means around their 10% and 90% points. Its count includes its share of the bonds, so a formally empty shell has one too.", "Energies are from the valence-band top, and states are counted down to −17 eV. A shell may have gaps between its marks, so its centre is a mean and needn't be a level. Weight in a distant band can pull a mark far out, and the centre too.", "The shares of the highest filled and the lowest empty state are means over any states that are degenerate with them. Those within 0.3 eV can differ, since a flatter band nearby can outweigh that state.", "The empty d shell of Ba is projected on for the shares, and not for the counts.", "The d shell of Ba is wide enough to take in part of the neighbours' states, so its weight in the filled states can be too high.", "These states are calculated without spin–orbit coupling, which would split Ba 5p and Br 4p.", "The remaining notes are on the crystal's structure and ground state.", "The gap of a halide in r²SCAN+rVV10 is typically 25 to 35% too narrow, by our tests."], "caution": "Some of these results are doubtful; see the notes after them.", "structure": {"cell": {"a": 7.985, "b": 7.46, "c": 13.145, "beta": 102.27}, "sites": [["Ba", "2e", 0, 0.1373, 0.25], ["Al", "4g", 0.204, 0.2782, 0.9447], ["Br", "4g", 0.0837, 0.2064, 0.6047], ["Br", "4g", 0.2608, 0.4408, 0.3869], ["Br", "4g", 0.2893, 0.2826, 0.1242], ["Br", "4g", 0.3561, 0.0673, 0.8724]], "relaxed_in": "r²SCAN+rVV10", "starting_structure": "a guess, made by putting other elements into another crystal's structure, and relaxing or resizing it with learned potentials"}, "values": {"filled_shells": {"Ba 5p": {"electrons_per_atom": 6.0, "centre_eV": -11.35, "lower_mark_eV": -11.6, "upper_mark_eV": -11.3}, "Al 3p": {"electrons_per_atom": 1.6, "centre_eV": null, "lower_mark_eV": null, "upper_mark_eV": -1.9}, "Br 4p": {"electrons_per_atom": 5.5, "centre_eV": -1.35, "lower_mark_eV": -3.2, "upper_mark_eV": -0.3}}, "shares_within_0.3_eV_of_the_valence_band_top_percent": {"Br 4p": 98, "Ba 5d": 1, "the rest": 1}, "shares_within_0.3_eV_of_the_conduction_band_bottom_percent": {"Ba 5d": 26, "Br 4p": 14, "Al 3p": 4, "the rest": 56}, "shares_of_the_highest_filled_state_percent": {"Br 4p": 99}, "shares_of_the_lowest_empty_state_percent": {"Ba 5d": 14, "Br 4p": 13, "Al 3p": 2, "the rest": 70}}, "ground_state": {"method": "r²SCAN+rVV10", "program": "our DFT code", "energy_above_hull_meV_per_atom": 0, "magnetic_order": "none"}, "notes_on_the_results": {"notes": ["Part of Al 3p lies far down, among the s bands, which pull its lower mark down to −13.7 eV, and can pull its centre too, which comes out at −6.38 eV, so neither is given as a value.", "The highest energy at which Ba 5p holds most of the states is −11.30 eV, and the next band begins 6.55 eV above that.", "The rest of the states lies in shells that aren't named, such as most elements' outer s, or in no orbital, as between the atoms. At the conduction-band bottom it is so large that the named shells are a poor description. Most metals' empty p shells aren't projected on, so their neighbours' counts and shares take in part of that weight."]}, "run_times": {"this_property": ["Our DFT code, r²SCAN+rVV10 single point with density of states, 2 runs (22 atoms, 48 k-points, 280-point k-mesh for the density of states): 45 to 46 s each on 16 vCPUs (AMD EPYC).", "Of these, the runs added for the analysis of the shells (methods run: r²SCAN+rVV10) used 12 vCPU-minutes.", "Of these, the runs added for the analysis of the band edges (methods run: r²SCAN+rVV10) used 12 vCPU-minutes.", "A calculation may also rest on runs that weren't added for it."]}}